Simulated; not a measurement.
{"formula": "CaCl2·H2O", "space_group": "Pnma", "property": "Bader charges", "method": {"name": "r²SCAN+rVV10, with Bader's analysis of the density", "program": "our DFT code", "known_error": "In our tests on over 100 crystals, our DFT code's and VASP's mean charges of an element differed by 0.01 e in the median, and by about 0.3 e at most, in perchlorates, where our DFT code's match a calculation with all the electrons."}, "notes": ["A Bader charge is not an oxidation state: in a salt it's usually smaller, and in an alloy it also counts how the atoms share the space.", "Our own script averages the atoms' charges, and gives any maximum of the density on a bond between two like atoms of a non-metal or metalloid to those atoms.", "The remaining notes are on the crystal's structure and ground state.", "The gap in r²SCAN+rVV10 is typically 20 to 30% too narrow, by our tests."], "structure": {"cell": {"a": 10.719, "b": 3.79, "c": 8.812}, "sites": [["Ca", "4c", 0.1754, 0.25, 0.1082], ["O", "4c", 0.1756, 0.25, 0.6048], ["H", "4c", 0.1117, 0.25, 0.6836], ["H", "4c", 0.1291, 0.25, 0.5101], ["Cl", "4c", 0.3869, 0.25, 0.8304], ["Cl", "4c", 0.3986, 0.25, 0.3913]], "relaxed_in": "r²SCAN+rVV10", "starting_structure": "a guess, made by putting other elements into another crystal's structure, and relaxing or resizing it with learned potentials"}, "values": {"mean_charges_e": {"Ca": 1.63, "O": -1.27, "H": 0.62, "Cl": -0.8}, "mean_basin_volumes_Å3": {"Ca": 12.8, "O": 15.1, "H": 2.0, "Cl": 28.7}}, "ground_state": {"method": "r²SCAN+rVV10", "program": "our DFT code", "energy_above_hull_meV_per_atom": 0, "magnetic_order": "none"}, "run_times": {"this_property": ["Our DFT code, r²SCAN+rVV10 single point with Bader charges (24 atoms, 120 k-points): 13 s on 16 vCPUs (Intel Xeon)."]}}